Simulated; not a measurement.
{"material": "C2/m CuAl(001) on Pnma CaSnO₃(010)", "family": "metals on semiconductors and insulators", "design": {"substrate": "CaSnO3", "film": "CuAl", "fit": 1}, "method": "One abrupt interface between two stoichiometric slabs in vacuum, at 0 K, with the film strained to the substrate. Indices are on the axes of each space group's standard setting. Each crystal was relaxed beforehand in r²SCAN+rVV10 in VASP. The learned potential PET-MAD ranked its faces and endings, and with D3 chose the arrangement, and but for magnetic metals and some other magnets set the film's thinning and inner displacements and each slab's far face, which DFT holds as they are. r²SCAN+rVV10 in our DFT code (PAW, 480 eV, dipole correction) relaxed up to 6 Å on each side of the interface, and the same atoms of each slab alone, for up to three pairs of endings. The values are those of the pair with the highest work of separation less the cost of its two cuts, which is the potential's less what the bare slabs gain in DFT. Band edges are those of the unstrained bulk crystals in HSE06, plus any spin–orbit shift from r²SCAN in VASP, lined up by the atoms' potentials in each slab's middle, and followed to the interface along any field there.", "check_against_measurements": {"summary": "The barriers were compared with published measurements on 249 pairs, whatever face was measured and with a pair's two barriers related by its measured gap, and were 0.45 eV off for electrons and 0.53 for holes (root mean square), with the largest misses on wide gaps. Their differences between two substrates under one metal beat predicting none, though for electrons only narrowly without the gaps of over 5 eV, but those between two metals on one substrate didn't: they were 0.44 eV off against 0.38, though 70% of those measured at 0.2 eV or more had the right sign. The works were compared with those of 62 pairs, mostly from liquid drops on ceramics or glass and then raised by 28% (the median by which the solid metals' calculated surface energies exceed their liquids' measured surface tensions), and were 0.76 J/m² too high on average, most of all on nitrides, SiC and diamond, and their differences were worse than predicting none (1.04 against 0.54 J/m²). The dipole is unchecked. Where two metals' barriers were calculated to differ by 0.65 eV or more, the measured difference was typically a third of that, so a ranking of metals is the calculation's, and may not hold in real contacts. The 25 electron barriers that were calculated at 0.6 eV or less, with 1.5 eV or more for holes, were 0.5 eV too low on average. About a fifth of the library was added after this comparison: most of its magnets, ordered alloys and semimetals, every crystal of over 24 atoms, and those with Pr, Nd or a noble gas. Eleven electron barriers with those metals, seven of them Cr's, were then 0.77 eV off, or 0.43 without Cr on BN, which was 2.2 eV too low. Three more were stopped unfinished.", "properties": {"electron barrier": {"bar": "missed, with an error in a change of substrate of 0.63 eV, against a bar of 0.40 and 1.31 for predicting no change", "least_change_taken_as_resolved": "0.65 eV"}, "hole barrier": {"bar": "missed, with an error in a change of substrate of 0.80 eV, against a bar of 0.40 and 1.71 for predicting no change", "least_change_taken_as_resolved": "0.8 eV"}}, "failed": {"a barrier's change between two metals on one substrate": "an error of 0.44 eV, against a bar of 0.40 and 0.38 for predicting no change", "work of separation": "an error in a change of 1.04 J/m², against a bar of 0.45 and 0.54 for predicting no change"}}, "known_limit": "Against measurements of liquid metals on crystals with a gap, this method's works of separation did worse than predicting no change. They are those of ideal, clean faces, and can be many times the measured ones, above all on diamond, SiC and nitrides.", "warnings": ["Nothing tests how far the two crystals would react in time, or whether this interface could be grown. Other faces, endings or oxygen contents can give very different values."], "caution": "Some of these results are doubtful; see the notes after them.", "substrate": {"formula": "CaSnO3", "space_group": "Pnma", "lattice_lengths_A": [5.683, 7.885, 5.51], "face": "(010)", "cells_in_the_ending": 1, "outer_planes_before_relaxing": "O₂, Sn₂ at 0.4 Å, O₂ at 0.9 Å, Ca₂O₂ at 2.4 Å", "on_the_relaxed_bare_face": "each element's outermost atom lies at a depth of 0.0 Å for O, 0.4 Å for Sn and 2.3 Å for Ca", "hse06_gap_eV": 4.21, "r2scan_rvv10_gap_without_spin_orbit_coupling_eV": 3.25, "spin_orbit_coupling_included": true, "bare_ionisation_energy_eV": 7.57, "bare_electron_affinity_eV": 3.36}, "film": {"formula": "CuAl", "space_group": "C2/m", "lattice_lengths_A": [11.932, 4.062, 6.834], "face": "(001)", "cells_in_the_ending": 1, "outer_planes_before_relaxing": "CuAl₂, Cu₂ at 1.3 Å, Al₂ at 2.7 Å", "on_the_relaxed_bare_face": "each element's outermost atom lies at a depth of 0.0 Å for Al and 0.0 Å for Cu", "note": "The lattice lengths are the unstrained crystal's, and the bare levels the strained film's.", "bare_work_function_eV": 3.94}, "fit": "4 cells of CuAl(001) on 3 of CaSnO₃(010), with [010] along [101], in 93.9 Å² and 270 atoms; the film is strained by +0.3% and −3.4% in the plane and +1.3% along its normal", "values": {"electron_barrier_eV": 0.71, "hole_barrier_eV": 3.49, "work_of_separation_J_per_m2": 2.25, "shortest_distance_across_A": 1.75, "interface_dipole_eV": -0.13}, "standard_errors": {}, "definitions": {"electron_barrier_eV": "The substrate's conduction edge less the Fermi level.", "hole_barrier_eV": "The Fermi level less the substrate's valence edge.", "work_of_separation_J_per_m2": "The energy to part the interface into two relaxed slabs, with the film still strained.", "shortest_distance_across_A": "The shortest distance between an atom of the substrate and one of the film.", "interface_dipole_eV": "How far joining raises the film's levels against the substrate's, from where a common vacuum level puts them."}, "search": ["the learned potential PET-MAD, with D3's dispersion, relaxed 96 placings of 6 pairs of endings, and has a work of separation of 2.45 J/m² for this one", "CaSnO₃ ends, before relaxing and in one cell of its face, in O₂, Sn₂ at 0.4 Å, O₂ at 0.9 Å, Ca₂O₂ at 2.4 Å", "CuAl ends, before relaxing and in one cell of its face, in CuAl₂, Cu₂ at 1.3 Å, Al₂ at 2.7 Å"], "other_endings": ["in the same DFT with CuAl ending in Cu₂, Al₂ at 1.4 Å, Al at 1.7 Å, Cu₂ at 3.0 Å, which ranks 0.68 J/m² behind: electron barrier 1.21 eV, hole barrier 3.00 eV, dipole −0.11 eV and work of separation 1.56 J/m², with a bare work function of 4.45 eV for CuAl and Cu–O nearest across (its joined cell's furthest atom, of Cu, moved 0.25 Å)", "in the same DFT with CaSnO₃ ending in Ca₂O₂, O₂ at 1.5 Å, Sn₂ at 2.0 Å, O₂ at 2.4 Å, which ranks 0.92 J/m² behind: electron barrier −0.19 eV, hole barrier 4.40 eV, dipole +2.24 eV and work of separation 1.34 J/m², with a bare ionisation energy of 6.10 eV for CaSnO₃ and Al–O nearest across (its joined cell's furthest atom, of Al, moved 0.78 Å; less sure, for charge in r²SCAN's own bands and a negative barrier)"], "bonding": "shortest distance across 1.75 Å (Al–O, the film's atom first); contacts within 1.17 times their covalent radii and 0.7 Å of both atoms' shortest: Al–O 9.6 per nm² at 1.75–1.85 Å, Cu–O 1.1 per nm² at 2.25 Å, Cu–Sn 2.1 per nm² at 2.62–2.68 Å, Al–Sn 2.1 per nm² at 2.70–2.74 Å", "structure": {"cell_A": [[5.51, 5.683, 0.0], [-11.02, 5.683, 0.0], [0.0, 0.0, 50.4]], "symbols": "Ca Ca O O O O Sn Sn O O Ca Ca O O O O Sn Sn O O Ca Ca O O O O Sn Sn O O Ca Ca O O O O Sn Sn O O Ca Ca O O O O Sn Sn O O Ca Ca O O O O Sn Sn O O Ca Ca O O O O Sn Sn O O Ca Ca O O O O Sn Sn O O Ca Ca O O O O Sn Sn O O Ca Ca O O O O Sn Sn O O Ca Ca O O O O Sn Sn O O Ca Ca O O O O Sn Sn O O Ca Ca O O O O Sn Sn O O Ca Ca O O O O Sn Sn O O Ca Ca O O O O Sn Sn O O Cu Cu Al Al Al Cu Cu Al Cu Al Cu Cu Al Al Al Cu Cu Al Cu Al Cu Cu Al Al Al Cu Cu Al Cu Al Cu Cu Al Al Al Cu Cu Al Cu Al Cu Cu Al Al Al Cu Cu Al Cu Al Cu Cu Al Al Al Cu Cu Al Cu Al Cu Cu Al Al Al Cu Cu Al Cu Al Cu Cu Al Al Al Cu Cu Al Cu Al Cu Cu Al Al Al Cu Cu Al Cu Al Cu Cu Al Al Al Cu Cu Al Cu Al Cu Cu Al Al Al Cu Cu Al Cu Al Cu Cu Al Al Al Cu Cu Al Cu Al", "substrate_atoms": 150, "positions_from_the_learned_potential_A": [[-2.63, 6.04, 7.52], [-5.64, 8.88, 7.52], [-2.28, 8.3, 7.33], [-5.98, 5.46, 7.33], [-4.47, 7.43, 8.9], [-3.79, 10.27, 8.9], [-5.49, 5.69, 9.29], [-2.77, 8.53, 9.29], [-6.56, 3.94, 9.71], [-1.71, 6.78, 9.71], [-8.19, 5.37, 11.28], [-0.07, 8.21, 11.28], [-3.33, 8.75, 11.27], [-4.94, 5.9, 11.27], [-1.67, 6.82, 12.81], [-6.6, 3.98, 12.81], [-2.76, 8.52, 13.23], [-5.51, 5.68, 13.23], [-3.84, 10.22, 13.66], [-4.42, 7.38, 13.66], [-2.83, 5.99, 15.2], [-5.43, 8.83, 15.2], [-2.19, 8.31, 15.2], [-6.08, 5.47, 15.2], [-4.42, 7.38, 16.75], [-3.84, 10.22, 16.75], [-5.51, 5.68, 17.18], [-2.76, 8.52, 17.18], [-6.6, 3.98, 17.6], [-1.67, 6.82, 17.6], [-8.19, 5.38, 19.15], [-0.08, 8.22, 19.15], [-3.32, 8.74, 19.15], [-4.94, 5.9, 19.15], [-1.69, 6.8, 20.76], [-6.6, 3.97, 20.71], [-2.76, 8.53, 21.09], [-5.52, 5.69, 21.1], [-3.83, 10.23, 21.52], [-4.41, 7.38, 21.49], [-2.86, 5.94, 22.91], [-5.48, 8.88, 22.9], [-2.11, 8.3, 23.12], [-6.1, 5.43, 23.1], [-4.45, 7.37, 24.34], [-4.06, 10.12, 24.43], [-5.36, 5.74, 25.03], [-2.97, 8.56, 24.9], [-7.4, 4.03, 26.23], [-1.98, 7.19, 26.02], [-8.14, 6.04, 7.52], [-0.13, 3.2, 7.52], [-7.79, 8.3, 7.33], [5.04, 5.46, 7.33], [1.04, 1.75, 8.9], [1.72, 4.59, 8.9], [-11.0, 5.69, 9.29], [2.74, 2.85, 9.29], [-6.56, 9.63, 9.71], [-7.22, 6.78, 9.71], [2.83, 5.37, 11.28], [-5.58, 8.21, 11.28], [2.18, 3.06, 11.27], [-10.45, 5.9, 11.27], [-7.18, 6.82, 12.81], [-6.6, 9.67, 12.81], [2.76, 2.84, 13.23], [0.0, 0.0, 13.23], [1.67, 4.54, 13.66], [1.09, 1.7, 13.66], [-8.34, 5.99, 15.2], [0.08, 3.15, 15.2], [-7.7, 8.31, 15.2], [4.94, 5.47, 15.2], [1.09, 1.7, 16.75], [1.67, 4.54, 16.75], [0.0, 0.0, 17.18], [2.76, 2.84, 17.18], [-6.6, 9.67, 17.6], [-7.18, 6.82, 17.6], [2.83, 5.38, 19.15], [-5.59, 8.22, 19.15], [2.19, 3.06, 19.15], [-10.45, 5.9, 19.15], [-7.19, 6.83, 20.74], [-6.58, 9.66, 20.75], [2.75, 2.86, 21.12], [0.01, 0.02, 21.13], [1.66, 4.56, 21.51], [1.09, 1.72, 21.47], [-8.32, 6.01, 23.04], [0.02, 3.15, 22.96], [-7.65, 8.36, 23.15], [4.92, 5.48, 23.17], [1.13, 1.68, 24.26], [1.53, 4.42, 24.41], [0.13, 0.21, 25.14], [2.59, 2.8, 25.08], [-6.48, 10.0, 26.79], [-7.36, 6.51, 25.32], [2.88, 6.04, 7.52], [-5.64, 3.2, 7.52], [-2.28, 2.62, 7.33], [-0.47, 5.46, 7.33], [1.04, 7.43, 8.9], [-3.79, 4.59, 8.9], [0.02, 5.69, 9.29], [-2.77, 2.85, 9.29], [-1.05, 3.94, 9.71], [-1.71, 1.1, 9.71], [-2.68, 5.37, 11.28], [-0.07, 2.53, 11.28], [-3.33, 3.06, 11.27], [0.57, 5.9, 11.27], [-1.67, 1.14, 12.81], [-1.09, 3.98, 12.81], [-2.76, 2.84, 13.23], [-0.0, 5.68, 13.23], [-3.84, 4.54, 13.66], [1.09, 7.38, 13.66], [2.68, 5.99, 15.2], [-5.43, 3.15, 15.2], [-2.19, 2.62, 15.2], [-0.57, 5.47, 15.2], [1.09, 7.38, 16.75], [-3.84, 4.54, 16.75], [-0.0, 5.68, 17.18], [-2.76, 2.84, 17.18], [-1.09, 3.98, 17.6], [-1.67, 1.14, 17.6], [-2.68, 5.38, 19.15], [-0.08, 2.54, 19.15], [-3.32, 3.06, 19.15], [0.57, 5.9, 19.15], [-1.67, 1.13, 20.72], [-1.08, 3.96, 20.76], [-2.75, 2.81, 21.12], [0.0, 5.68, 21.12], [-3.85, 4.53, 21.43], [1.07, 7.38, 21.44], [2.71, 5.93, 23.09], [-5.41, 3.17, 22.87], [-2.18, 2.57, 23.18], [-0.69, 5.41, 23.19], [1.0, 7.3, 24.26], [-3.91, 4.44, 24.29], [0.1, 5.7, 25.08], [-3.07, 2.74, 25.07], [-0.82, 3.37, 26.17], [3.55, 6.44, 25.51], [2.42, 6.95, 43.07], [-0.57, 1.53, 43.0], [-4.64, 2.85, 41.89], [-1.95, 2.94, 41.76], [3.68, 5.66, 41.44], [-3.15, 4.17, 40.14], [2.1, 7.27, 40.12], [-10.54, 6.11, 38.88], [3.61, 5.72, 38.84], [-1.52, 2.48, 38.82], [-3.14, 4.15, 37.56], [2.12, 7.24, 37.48], [3.58, 5.75, 36.25], [-4.68, 2.9, 36.01], [-1.92, 2.89, 35.78], [-0.47, 1.4, 34.55], [-6.23, 10.17, 34.47], [3.19, 6.15, 33.19], [-1.96, 2.93, 33.17], [-4.34, 2.55, 33.15], [-0.44, 1.37, 31.85], [-6.21, 10.15, 31.86], [-1.98, 3.0, 30.63], [3.54, 5.73, 30.33], [-4.7, 2.96, 30.11], [2.32, 7.14, 28.92], [-0.78, 1.69, 28.94], [-2.1, 3.47, 27.52], [-2.1, 5.95, 27.76], [3.55, 5.79, 27.17], [-3.09, 9.79, 43.07], [-6.08, 4.37, 43.0], [-10.15, 5.69, 41.89], [-7.46, 5.78, 41.76], [-1.83, 8.5, 41.44], [-8.66, 7.01, 40.14], [-3.41, 10.11, 40.12], [-5.03, 3.27, 38.88], [-1.9, 8.56, 38.84], [-7.03, 5.32, 38.82], [-8.65, 7.0, 37.56], [-3.39, 10.08, 37.48], [-1.93, 8.6, 36.25], [-10.19, 5.74, 36.01], [-7.43, 5.73, 35.78], [-5.98, 4.24, 34.55], [-0.72, 7.33, 34.47], [-2.32, 8.99, 33.19], [-7.47, 5.77, 33.17], [-9.85, 5.39, 33.15], [-5.96, 4.2, 31.84], [-0.71, 7.34, 31.83], [-7.57, 5.76, 30.62], [-2.0, 8.59, 30.25], [-10.25, 5.77, 30.15], [-3.33, 10.01, 28.86], [-6.26, 4.52, 28.92], [-7.78, 5.72, 26.88], [-8.09, 8.29, 27.69], [-1.41, 8.35, 27.33], [-0.33, 4.11, 43.07], [2.19, 4.37, 43.0], [-1.88, 5.69, 41.89], [0.8, 5.78, 41.76], [0.93, 2.81, 41.44], [-0.4, 7.01, 40.14], [-0.65, 4.43, 40.12], [-7.78, 8.95, 38.88], [0.86, 2.88, 38.84], [1.23, 5.32, 38.82], [-0.38, 7.0, 37.56], [-0.63, 4.4, 37.48], [0.82, 2.91, 36.25], [-1.93, 5.74, 36.01], [0.83, 5.73, 35.78], [2.28, 4.24, 34.55], [-8.99, 7.33, 34.47], [0.44, 3.31, 33.19], [0.8, 5.77, 33.17], [-1.59, 5.39, 33.15], [2.33, 4.19, 31.88], [-8.96, 7.32, 31.85], [0.79, 5.84, 30.65], [0.84, 2.92, 30.27], [-2.03, 5.82, 30.17], [-0.54, 4.41, 29.06], [1.93, 4.6, 28.79], [0.43, 6.24, 27.7], [-4.48, 2.99, 27.58], [0.54, 2.89, 27.25], [-5.84, 6.95, 43.07], [-3.32, 7.21, 43.0], [-7.39, 8.53, 41.89], [-4.71, 8.62, 41.76], [-4.58, 5.66, 41.44], [-5.91, 9.85, 40.14], [-6.16, 7.27, 40.12], [-2.27, 6.11, 38.88], [-4.65, 5.72, 38.84], [-4.28, 8.17, 38.82], [-5.89, 9.84, 37.56], [-6.14, 7.24, 37.48], [-4.69, 5.75, 36.25], [-7.44, 8.58, 36.01], [-4.68, 8.57, 35.78], [-3.23, 7.09, 34.55], [-3.48, 4.49, 34.47], [-5.07, 6.15, 33.19], [-4.71, 8.61, 33.17], [-7.1, 8.23, 33.15], [-3.2, 7.06, 31.89], [-3.48, 4.49, 31.82], [-4.75, 8.65, 30.67], [-4.8, 5.87, 30.35], [-7.48, 8.61, 30.11], [-6.22, 7.02, 28.77], [-3.68, 7.52, 28.76], [-5.47, 9.2, 27.98], [-10.08, 6.14, 27.68], [-4.51, 5.5, 27.56]], "relaxed_positions_A": [[-2.63, 6.04, 7.52], [-5.64, 8.88, 7.52], [-2.28, 8.3, 7.33], [-5.98, 5.46, 7.33], [-4.47, 7.43, 8.9], [-3.79, 10.27, 8.9], [-5.49, 5.69, 9.29], [-2.77, 8.53, 9.29], [-6.56, 3.94, 9.71], [-1.71, 6.78, 9.71], [-8.19, 5.37, 11.28], [-0.07, 8.21, 11.28], [-3.33, 8.75, 11.27], [-4.94, 5.9, 11.27], [-1.67, 6.82, 12.81], [-6.6, 3.98, 12.81], [-2.76, 8.52, 13.23], [-5.51, 5.68, 13.23], [-3.84, 10.22, 13.66], [-4.42, 7.38, 13.66], [-2.83, 5.99, 15.2], [-5.43, 8.83, 15.2], [-2.19, 8.31, 15.2], [-6.08, 5.47, 15.2], [-4.42, 7.38, 16.75], [-3.84, 10.22, 16.75], [-5.51, 5.68, 17.18], [-2.76, 8.52, 17.18], [-6.6, 3.98, 17.6], [-1.67, 6.82, 17.6], [-8.19, 5.38, 19.15], [-0.08, 8.22, 19.15], [-3.32, 8.74, 19.15], [-4.94, 5.9, 19.15], [-1.68, 6.82, 20.74], [-6.6, 3.98, 20.68], [-2.76, 8.54, 21.1], [-5.53, 5.7, 21.11], [-3.83, 10.24, 21.51], [-4.42, 7.4, 21.47], [-2.86, 5.96, 22.92], [-5.48, 8.9, 22.9], [-2.14, 8.34, 23.11], [-6.13, 5.44, 23.07], [-4.46, 7.38, 24.31], [-4.12, 10.1, 24.46], [-5.38, 5.76, 25.04], [-2.99, 8.56, 24.92], [-7.4, 4.01, 26.24], [-1.99, 7.17, 25.99], [-8.14, 6.04, 7.52], [-0.13, 3.2, 7.52], [-7.79, 8.3, 7.33], [5.04, 5.46, 7.33], [1.04, 1.75, 8.9], [1.72, 4.59, 8.9], [-11.0, 5.69, 9.29], [2.74, 2.85, 9.29], [-6.56, 9.63, 9.71], [-7.22, 6.78, 9.71], [2.83, 5.37, 11.28], [-5.58, 8.21, 11.28], [2.18, 3.06, 11.27], [-10.45, 5.9, 11.27], [-7.18, 6.82, 12.81], [-6.6, 9.67, 12.81], [2.76, 2.84, 13.23], [0.0, 0.0, 13.23], [1.67, 4.54, 13.66], [1.09, 1.7, 13.66], [-8.34, 5.99, 15.2], [0.08, 3.15, 15.2], [-7.7, 8.31, 15.2], [4.94, 5.47, 15.2], [1.09, 1.7, 16.75], [1.67, 4.54, 16.75], [0.0, 0.0, 17.18], [2.76, 2.84, 17.18], [-6.6, 9.67, 17.6], [-7.18, 6.82, 17.6], [2.83, 5.38, 19.15], [-5.59, 8.22, 19.15], [2.19, 3.06, 19.15], [-10.45, 5.9, 19.15], [-7.18, 6.84, 20.69], [-6.58, 9.67, 20.72], [2.75, 2.86, 21.12], [-0.0, 0.04, 21.14], [1.68, 4.58, 21.5], [1.08, 1.74, 21.46], [-8.34, 5.99, 23.08], [0.05, 3.16, 22.99], [-7.64, 8.33, 23.12], [4.95, 5.5, 23.14], [1.14, 1.67, 24.29], [1.55, 4.41, 24.37], [0.15, 0.22, 25.2], [2.64, 2.8, 25.07], [-6.31, 10.06, 26.93], [-7.41, 6.44, 25.31], [2.88, 6.04, 7.52], [-5.64, 3.2, 7.52], [-2.28, 2.62, 7.33], [-0.47, 5.46, 7.33], [1.04, 7.43, 8.9], [-3.79, 4.59, 8.9], [0.02, 5.69, 9.29], [-2.77, 2.85, 9.29], [-1.05, 3.94, 9.71], [-1.71, 1.1, 9.71], [-2.68, 5.37, 11.28], [-0.07, 2.53, 11.28], [-3.33, 3.06, 11.27], [0.57, 5.9, 11.27], [-1.67, 1.14, 12.81], [-1.09, 3.98, 12.81], [-2.76, 2.84, 13.23], [0.0, 5.68, 13.23], [-3.84, 4.54, 13.66], [1.09, 7.38, 13.66], [2.68, 5.99, 15.2], [-5.43, 3.15, 15.2], [-2.19, 2.62, 15.2], [-0.57, 5.47, 15.2], [1.09, 7.38, 16.75], [-3.84, 4.54, 16.75], [0.0, 5.68, 17.18], [-2.76, 2.84, 17.18], [-1.09, 3.98, 17.6], [-1.67, 1.14, 17.6], [-2.68, 5.38, 19.15], [-0.08, 2.54, 19.15], [-3.32, 3.06, 19.15], [0.57, 5.9, 19.15], [-1.66, 1.15, 20.68], [-1.08, 3.98, 20.72], [-2.74, 2.83, 21.12], [0.0, 5.69, 21.14], [-3.84, 4.55, 21.41], [1.06, 7.4, 21.42], [2.73, 5.94, 23.12], [-5.43, 3.17, 22.87], [-2.17, 2.59, 23.12], [-0.68, 5.43, 23.18], [1.04, 7.31, 24.27], [-3.97, 4.45, 24.23], [0.14, 5.69, 25.11], [-3.05, 2.83, 25.02], [-0.62, 3.3, 26.24], [3.63, 6.28, 25.52], [2.4, 6.97, 43.18], [-0.58, 1.55, 43.12], [-4.66, 2.86, 42.0], [-1.97, 2.95, 41.88], [3.66, 5.67, 41.56], [-3.17, 4.19, 40.25], [2.09, 7.29, 40.24], [-10.56, 6.12, 38.99], [3.59, 5.74, 38.95], [-1.54, 2.5, 38.93], [-3.15, 4.17, 37.68], [2.11, 7.25, 37.6], [3.56, 5.77, 36.36], [-4.7, 2.92, 36.13], [-1.94, 2.9, 35.9], [-0.49, 1.42, 34.66], [-6.25, 10.19, 34.58], [3.17, 6.16, 33.31], [-1.97, 2.94, 33.29], [-4.36, 2.56, 33.26], [-0.47, 1.38, 31.96], [-6.21, 10.15, 31.93], [-1.99, 3.02, 30.69], [3.52, 5.75, 30.41], [-4.68, 2.95, 30.28], [2.33, 7.16, 28.95], [-0.76, 1.68, 29.0], [-2.03, 3.37, 27.43], [-2.12, 5.86, 27.81], [3.53, 5.72, 27.22], [-3.11, 9.81, 43.18], [-6.09, 4.39, 43.12], [-10.17, 5.71, 42.0], [-7.48, 5.8, 41.88], [-1.85, 8.51, 41.56], [-8.68, 7.03, 40.25], [-3.42, 10.13, 40.24], [-5.05, 3.28, 38.99], [-1.92, 8.58, 38.95], [-7.05, 5.34, 38.93], [-8.66, 7.01, 37.68], [-3.4, 10.09, 37.6], [-1.95, 8.61, 36.36], [-10.21, 5.76, 36.13], [-7.45, 5.74, 35.9], [-6.0, 4.26, 34.66], [-0.74, 7.34, 34.58], [-2.34, 9.01, 33.31], [-7.48, 5.79, 33.29], [-9.87, 5.4, 33.26], [-5.98, 4.23, 31.97], [-0.71, 7.33, 31.92], [-7.56, 5.79, 30.68], [-1.98, 8.6, 30.35], [-10.24, 5.78, 30.25], [-3.3, 10.02, 28.95], [-6.26, 4.5, 28.99], [-7.77, 5.69, 26.91], [-7.94, 8.46, 27.65], [-1.49, 8.31, 27.36], [-0.35, 4.12, 43.18], [2.17, 4.39, 43.12], [-1.9, 5.71, 42.0], [0.78, 5.8, 41.88], [0.91, 2.83, 41.56], [-0.42, 7.03, 40.25], [-0.67, 4.45, 40.24], [-7.8, 8.97, 38.99], [0.84, 2.89, 38.95], [1.21, 5.34, 38.93], [-0.4, 7.01, 37.68], [-0.65, 4.41, 37.6], [0.81, 2.93, 36.36], [-1.95, 5.76, 36.13], [0.82, 5.74, 35.9], [2.27, 4.26, 34.66], [-9.0, 7.34, 34.58], [0.42, 3.32, 33.31], [0.78, 5.79, 33.29], [-1.61, 5.4, 33.26], [2.31, 4.2, 31.99], [-8.97, 7.32, 31.93], [0.77, 5.83, 30.71], [0.81, 2.95, 30.38], [-2.02, 5.84, 30.26], [-0.56, 4.39, 29.12], [1.94, 4.6, 28.85], [0.38, 6.25, 27.79], [-4.58, 3.03, 27.8], [0.65, 2.89, 27.4], [-5.86, 6.97, 43.18], [-3.34, 7.23, 43.12], [-7.41, 8.55, 42.0], [-4.73, 8.64, 41.88], [-4.6, 5.67, 41.56], [-5.93, 9.87, 40.25], [-6.18, 7.29, 40.24], [-2.29, 6.12, 38.99], [-4.67, 5.74, 38.95], [-4.3, 8.18, 38.93], [-5.91, 9.85, 37.68], [-6.16, 7.25, 37.6], [-4.7, 5.77, 36.36], [-7.46, 8.6, 36.13], [-4.69, 8.59, 35.9], [-3.24, 7.1, 34.66], [-3.49, 4.5, 34.58], [-5.09, 6.16, 33.31], [-4.73, 8.63, 33.29], [-7.12, 8.24, 33.26], [-3.22, 7.07, 32.01], [-3.47, 4.5, 31.92], [-4.73, 8.68, 30.74], [-4.8, 5.88, 30.42], [-7.48, 8.62, 30.17], [-6.25, 7.01, 28.81], [-3.62, 7.49, 28.83], [-5.32, 9.1, 28.0], [-10.05, 6.13, 27.74], [-4.54, 5.52, 27.6]], "largest_force_eV_per_A": 0.069}, "notes_on_the_results": {"warnings": ["The joined cell has rearranged, moving an atom of O in CaSnO₃ by 1.5 Å, and another search could end elsewhere.", "The crystals have begun to react or mix, and the values include that. These atoms have lost at least half of their shortest bonds to their own crystal, and are bonded to the other: 4 O of CaSnO₃ (from Sn to Al)."]}, "run_times": ["structure search with the learned potential PET-MAD and D3 (270 atoms): 1,317 s on 16 vCPUs (AMD EPYC).", "r²SCAN+rVV10 potentials and edges of a bulk crystal in our DFT code (20 atoms): 6 s on 16 vCPUs (AMD EPYC).", "HSE06 band edges of a bulk crystal in our DFT code (20 atoms): 8 s on 60 vCPUs (AMD EPYC).", "r²SCAN+rVV10 relaxation of a slab in our DFT code, 7 runs (120 to 270 atoms): 92 to 2,344 s each on 16 vCPUs (AMD EPYC, Intel Xeon).", "r²SCAN+rVV10 single point of a slab in our DFT code, 3 runs (270 atoms): 474 to 494 s each on 60 vCPUs (AMD EPYC, Intel Xeon).", "r²SCAN+rVV10 single point of a slab in our DFT code, 4 runs (120 to 150 atoms): 164 to 655 s each on 16 vCPUs (AMD EPYC, Intel Xeon)."]}